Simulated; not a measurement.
{"formula": "Sb2O2Se", "space_group": "I4/mmm", "property": "orbital make-up of the electronic states", "method": {"name": "r²SCAN, with Löwdin's projections of the states", "program": "our DFT code", "known_error": "In our tests on 61 crystals, our DFT code and VASP agreed within 0.05 eV on a centre and 1 point on a share nine times in ten, but another choice of orbitals often changes a share by 10 to 60% of itself, and typically moves a centre by 0.1 eV, or by 0.3 for an early metal's d and 0.7 for a metal's p."}, "notes": ["Our DFT code projects the states on free atoms' orbitals, made orthogonal by Löwdin's method, and our own script averages over energy, so counts and shares are approximate.", "A shell's centre is the mean energy of the middle 80% of its filled states, over all its element's atoms, and its marks are the means around their 10% and 90% points. Its count includes its share of the bonds, so a formally empty shell has one too.", "What a shell has below the lowest energy that is counted, as in the 2s bands of N, O and F, is left out, so its count can be short.", "Energies are from the valence-band top, and states are counted down to −12 eV, or −17 for Sb 5s. A shell may have gaps between its marks, so its centre is a mean and needn't be a level. Weight in a distant band can pull a mark far out, and the centre too.", "The shares of the highest filled and the lowest empty state are means over any states that are degenerate with them. Those within 0.3 eV can differ, since a flatter band nearby can outweigh that state.", "The rest of the states lies in shells that aren't named, such as most elements' outer s, or in no orbital, as between the atoms.", "These states are calculated without spin–orbit coupling, which would split Sb 5p and Se 4p."], "caution": "The crystal's structure or ground state is in some doubt; see the notes after the results.", "structure": {"cell": {"a": 3.783, "c": 11.847}, "sites": [["Sb", "4e", 0, 0, 0.3529], ["O", "4d", 0, 0.5, 0.25], ["Se", "2a", 0, 0, 0]], "relaxed_in": "r²SCAN", "starting_structure": "a guess, made by putting other elements into another crystal's structure, and relaxing or resizing it with learned potentials"}, "values": {"filled_shells": {"Sb 5s": {"electrons_per_atom": 1.8, "centre_eV": -7.93, "lower_mark_eV": -10.9, "upper_mark_eV": -1.3}, "Sb 5p": {"electrons_per_atom": 1.6, "centre_eV": -4.98, "lower_mark_eV": -7.2, "upper_mark_eV": -1.9}, "O 2p": {"electrons_per_atom": 4.9, "centre_eV": -5.22, "lower_mark_eV": -8.9, "upper_mark_eV": -2.6}, "Se 4p": {"electrons_per_atom": 4.7, "centre_eV": -1.94, "lower_mark_eV": -5.3, "upper_mark_eV": -0.5}}, "shares_within_0.3_eV_of_the_valence_band_top_percent": {"Se 4p": 56, "Sb 5s": 22, "O 2p": 17, "Sb 5p": 2, "the rest": 2}, "shares_within_0.3_eV_of_the_conduction_band_bottom_percent": {"Sb 5p": 72, "O 2p": 2, "Se 4p": 2, "Sb 5s": 2, "the rest": 21}, "shares_of_the_highest_filled_state_percent": {"Se 4p": 48, "Sb 5s": 29, "O 2p": 21, "the rest": 1}, "shares_of_the_lowest_empty_state_percent": {"Sb 5p": 73, "Sb 5s": 3, "the rest": 24}}, "ground_state": {"method": "r²SCAN", "program": "our DFT code", "energy_above_hull_meV_per_atom": 160, "magnetic_order": "none"}, "notes_on_the_results": {"notes": ["The remaining notes are on the crystal's structure and ground state.", "In r²SCAN, a gap as narrow as this crystal's is often half the real one, or less."]}, "run_times": {"this_property": ["Our DFT code, r²SCAN single point with density of states (5 atoms, 8×8×8 k-mesh, 15×15×15 k-mesh for the density of states): 25 s on 4 vCPUs (AMD EPYC)."]}}